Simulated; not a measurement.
{"reaction": "RhCl(CO)2 + SiH4 → Rh(SiH3)(CO)2 + HCl", "what": "Silylation in the gas: the SiH3 of SiH4 takes the place of Cl on Rh, and that leaves with its H.", "about": "One reaction of two uncharged molecules in the gas. The first is a precursor for atomic layer or chemical vapour deposition, a fragment of one or the product of its earlier exchanges, and the other a co-reactant, etchant, by-product or radical that it may meet. Such reactions run where doses overlap, and are only analogues of those on a surface. The reaction was listed by rule, so the same pair may react faster in another way, and its molecules may never have been made. Each is taken as a monomer, though some, such as BH3 and many of Al's, dimerise. Formulas show which atoms are joined, and no multiple bonds.", "method": {"program": "PySCF 2.15.1, in Gaussian basis sets with density fitting. Elements beyond Kr have scalar-relativistic core potentials, and lighter ones no relativity.", "search": "The learned potential OrbMol-v2 searched each molecule's shapes, conformers and spins. It sought the path from random guesses with the bonds half made, and by drawing the free molecules together, and followed each saddle down on both sides. Isomers of one complex are taken to interconvert freely.", "structures": "The lowest few forms of each molecule and the lowest path's saddles were relaxed in ωB97X-D3(BJ), in def2-TZVP with def2-SVP on C and H. So were that path's intermediates, and the reactants' complex and the deepest one where the potential binds them by over 34 kJ/mol, in one whole spin. That functional also gave the harmonic vibrations (by finite differences), the dipoles, the Mayer bond orders and the Hirshfeld charges, whose free atoms are spherical, spin-restricted Hartree–Fock ones.", "energies": "Single points on those structures in def2-TZVPD, with no counterpoise correction. ωB97M-V is the main method, and each molecule has the spin that is lowest in it. Open shells are unrestricted, and so is a singlet saddle, pair's complex or molecule with a partly filled d shell, where ωB97X-D3(BJ) finds that lower. Those states were tested for stability only in that functional, from which the others start. The d⁰ molecules of Cr, Ru and Os were tested too, unless a doubt says otherwise, but are taken as open shells only where all four functionals prefer that by 8 kJ/mol or more, since exact exchange favours it. Other singlet molecules are restricted and untested. r²SCAN has no exact exchange, and usually puts barriers too low. Spin–orbit coupling is left out, but for the levels of free O, OH and halogen atoms, which are from separate first-order PBE0 runs in our DFT code.", "CCSD(T)": "On restricted Hartree–Fock orbitals with a frozen core, in def2-TZVPP, plus MP2's change on going to def2-QZVPP. It isn't extrapolated to a complete basis. Transition metals' outer s and p shells, and the d shells of Ga to Br and In to I, are correlated in these valence bases with no counterpoise correction, which overbinds their saddles and complexes (by up to 26 kJ/mol, or 39%, in a few tests in MP2).", "thermal_terms": "Ideal gases at 1 bar, of rigid rotors with unscaled harmonic vibrations, each in one conformer. The entropy of modes under about 100 cm⁻¹ is damped by Grimme's formula. All the methods share these terms.", "rates": "Transition-state theory from the free reactants over each saddle, with Eckart's tunnelling. That is in series with their meeting, as hard spheres 5 Å across, and with the products' parting, by detailed balance with such a meeting (or for a single product, with its falling apart at kT/h). They're forward rates, in the limit of high pressure, with any complex in a steady state. An error of 10 kJ/mol changes one eightfold at 300 °C. The shared entropies' error can be tenfold too, and isn't in the spread."}, "known_errors": ["Against measurements on small molecules, ωB97M-V missed three of our five marks. Its reaction enthalpies are off by 7 kJ/mol on average (8%) in 27 cases with no transition metal, which passed, and by 20 (24%) in 14 with one, which missed. Its 16 rates of abstraction are off threefold on average, which passed. Its 12 other rates are off twentyfold, and their changes between like cases by 106%, which missed. The worst are its only two of transition metals: Ti(NMe2)4 with NH3 is ten million times too slow, for no known reason, and Fe(CO)4 with H2, which changes spin, 20,000 times too fast. Its 20 activation energies are off by 7 kJ/mol (42%), which missed. In that order CCSD(T), which lacks that Ti case, is off by 6%, 16%, elevenfold, eightfold and 21%. Four more cases have no calculated rate. Nearly all the rates are of silanes and germanes, and none is of Mo, W, Ru, Rh or Ir, nor of an exchange between centres, a silylation, an addition to an oxo or a transfer of O.", "In 47 random cases with a rate, most of them small, a separate search from other random starts gave one over ten times higher in 1 (2%), by 300,000 times, and over ten times lower in 2.", "DFT refines only the potential's lowest saddle for a stage, unless that fails. "], "molecules": {"RhCl(CO)2": {"spin": "singlet", "reacting_bonds": ["Rh–Cl 2.24 Å, order 0.84"], "charges_e": ["Rh +0.27"], "dipole_D": 3.4, "symmetry_number": 1}, "SiH4": {"spin": "singlet", "reacting_bonds": ["H–Si 1.48 Å, order 0.96"], "dipole_D": 0.0, "symmetry_number": 12}, "Rh(SiH3)(CO)2": {"spin": "singlet", "reacting_bonds": ["Rh–Si 2.29 Å, order 1.06"], "charges_e": ["Rh +0.07"], "dipole_D": 2.26, "symmetry_number": 2}, "HCl": {"spin": "singlet", "reacting_bonds": ["H–Cl 1.28 Å, order 0.99"], "dipole_D": 1.26, "symmetry_number": 1}}, "reaction_enthalpy_at_298_K_kJ_mol": {"ωB97M-V": 27.0, "PW6B95-D3(BJ)": 24.8, "PBE0-D3(BJ)": 24.8, "r²SCAN-D4": 37.1, "CCSD(T)": 24.4, "range": "12.7 kJ/mol, 46% of their mean size", "signs": "agree"}, "of_which_zero_point_kJ_mol": -2.9, "reaction_entropy_at_298_K_J_mol_K": 5.3, "ωB97M-V_reaction_free_energy_at_1_bar_kJ_mol": {"100 °C": 25.3, "200 °C": 24.9, "300 °C": 24.5, "400 °C": 24.0}, "paths": [{"whole_spin": "singlet", "tries": 216, "path": "The lowest found. A lower one may exist.", "stages": [{"saddle_between": "the reactants' complex and the products' complex, by descents in DFT", "imaginary_mode_cm-1": "340i", "enthalpy_over_the_free_reactants_at_298_K_kJ_mol": {"ωB97M-V": 8.9, "PW6B95-D3(BJ)": 8.9, "PBE0-D3(BJ)": -4.4, "r²SCAN-D4": -0.6, "CCSD(T)": 4.9, "range": "13.3 kJ/mol, of values near zero", "signs": "differ"}, "of_which_zero_point_kJ_mol": -3.5, "entropy_at_298_K_J_mol_K": -140.8, "parting": ["Rh–Cl 2.44 Å, order 0.47", "H–Si 2.05 Å, order 0.18"], "forming": ["Rh–Si 2.44 Å, order 0.68", "H–Cl 1.45 Å, order 0.58"], "other_bonds_between_the_two": ["Rh–H 1.83 Å, order 0.19", "C–Si 2.74 Å, order 0.18"], "charge_on_the_first_reactants_atoms_e": 0.03, "structure_Å": "Rh 0.00 0.00 0.00; C -0.74 1.65 -0.35; O -1.18 2.68 -0.56; C 1.87 0.60 -0.18; O 2.95 0.95 -0.28; Cl 0.54 -2.33 0.51; Si -2.39 -0.47 0.16; H -2.74 -1.89 0.48; H -0.72 -1.63 0.39; H -3.00 0.36 1.22; H -3.06 -0.16 -1.13"}], "lowest_complexes_found": [{"what": "an intermediate that of the reacting bonds has only the old Rh–Cl and the new Rh–Si, off the path that was found", "enthalpy_over_the_free_reactants_at_298_K_kJ_mol": {"ωB97M-V": -84.4, "PW6B95-D3(BJ)": -72.5, "PBE0-D3(BJ)": -79.0, "r²SCAN-D4": -78.7, "range": "11.9 kJ/mol, 15% of their mean size", "signs": "agree"}, "entropy_at_298_K_J_mol_K": -140.5, "parting": ["Rh–Cl 2.33 Å, order 0.89", "H–Si 1.99 Å, order 0.22"], "forming": ["Rh–Si 2.32 Å, order 0.93", "H–Cl 3.84 Å, order 0.04"], "other_bonds_between_the_two": ["Rh–H 1.57 Å, order 0.73"], "charge_on_the_first_reactants_atoms_e": 0.07}, {"what": "the reactants' complex", "enthalpy_over_the_free_reactants_at_298_K_kJ_mol": {"ωB97M-V": -76.8, "PW6B95-D3(BJ)": -71.2, "PBE0-D3(BJ)": -75.8, "r²SCAN-D4": -75.6, "range": "5.6 kJ/mol, 7% of their mean size", "signs": "agree"}, "entropy_at_298_K_J_mol_K": -135.9, "parting": ["Rh–Cl 2.30 Å, order 0.78", "H–Si 1.78 Å, order 0.38"], "forming": ["Rh–Si 2.38 Å, order 0.71", "H–Cl 2.75 Å, order 0.00"], "other_bonds_between_the_two": ["Rh–H 1.62 Å, order 0.55"], "charge_on_the_first_reactants_atoms_e": 0.02}]}], "rates": {"°C": [100, 200, 300, 400], "log10_rate_constant_cm3_per_molecule_and_s": {"ωB97M-V": [-15.1, -14.6, -14.3, -14.0], "PW6B95-D3(BJ)": [-15.1, -14.6, -14.3, -14.0], "PBE0-D3(BJ)": [-13.3, -13.2, -13.1, -13.0], "r²SCAN-D4": [-14.4, -13.7, -13.5, -13.3], "CCSD(T)": [-14.5, -14.2, -13.9, -13.7], "range": [1.8, 1.4, 1.2, 1.0]}, "ωB97M-V_log10_chance_per_collision": [-5.7, -5.3, -5.0, -4.8], "ωB97M-V_limited_at_300_°C_by": "a saddle", "ωB97M-V_tunnelling_factor_at_the_highest_saddle": [1.0, 1.0, 1.0, 1.0]}, "run_times": ["search over shapes, conformers and spins, with the learned potential OrbMol-v2, 4 runs (2 to 9 atoms): 10 to 26 s each on 4 vCPUs (AMD EPYC, Intel Xeon).", "ωB97X-D3(BJ) relaxations and vibrations, and single points in four functionals, in PySCF (6 atoms): 1,873 s on 16 vCPUs (AMD EPYC).", "ωB97X-D3(BJ) relaxations and vibrations, and single points in four functionals, in PySCF, 2 runs (2 to 5 atoms): 8 to 24 s each on 4 vCPUs (AMD EPYC).", "ωB97X-D3(BJ) relaxations and vibrations, and single points in four functionals, in PySCF (9 atoms): 368 s on 8 vCPUs (AMD EPYC).", "search for a reaction's path, with the learned potential OrbMol-v2, 2 runs (11 atoms): 432 to 602 s each on 16 vCPUs (AMD EPYC).", "ωB97X-D3(BJ) saddle search and vibrations, and single points in four functionals, in PySCF (11 atoms): 1,874 s on 8 vCPUs (AMD EPYC).", "ωB97X-D3(BJ) relaxation of a complex, its vibrations, and single points in four functionals, in PySCF, 2 runs (11 atoms): 554 to 924 s each on 8 vCPUs (AMD EPYC).", "CCSD(T) in a triple-zeta basis, and MP2 in that and a quadruple-zeta one, in PySCF, 2 runs (9 to 11 atoms): 898 to 1,540 s each on 16 vCPUs (Intel Xeon).", "CCSD(T) in a triple-zeta basis, and MP2 in that and a quadruple-zeta one, in PySCF (6 atoms): 564 s on 8 vCPUs (AMD EPYC).", "CCSD(T) in a triple-zeta basis, and MP2 in that and a quadruple-zeta one, in PySCF, 2 runs (2 to 5 atoms): 4 to 38 s each on 4 vCPUs (AMD EPYC)."]}